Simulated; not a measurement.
{"material": "F-43m AlAs(110) on Cmc2₁ Bi₂GeO₅(100)", "family": "junctions of semiconductors and insulators", "design": {"substrate": "Bi2GeO5", "film": "AlAs", "fit": 1}, "method": "One abrupt interface between two stoichiometric slabs in vacuum, at 0 K, with the film strained to the substrate. Indices are on the axes of each space group's standard setting. Each crystal was relaxed beforehand in r²SCAN+rVV10 in VASP. The learned potential PET-MAD ranked its faces and endings, and with D3 chose the arrangement, and but for magnetic metals and some other magnets set the film's thinning and inner displacements and each slab's far face, which DFT holds as they are. r²SCAN+rVV10 in our DFT code (PAW, 480 eV, dipole correction) relaxed up to 6 Å on each side of the interface, and the same atoms of each slab alone, for up to three pairs of endings. The values are those of the pair with the highest work of separation less the cost of its two cuts, which is the potential's less what the bare slabs gain in DFT. Band edges are those of the unstrained bulk crystals in HSE06, plus any spin–orbit shift, lined up by the atoms' potentials in each slab's middle, and followed to the interface along any field there. The spin–orbit shifts of Bi₂GeO₅ are HSE06's own, on that build. They're how far the whole zone's edges move, against the mean potential, when the coupling is turned on. The spin–orbit shifts of AlAs are from r²SCAN in VASP.", "check_against_measurements": {"summary": "The valence offsets were compared with published measurements on 103 pairs, whatever face was measured, and the conduction offsets on 40, many of them derived from measured gaps. They were 0.91 and 0.93 eV off (root mean square). Half of the valence offsets were within 0.38 eV, but 19 missed by over 1 eV, and the worst by 3.9 eV. Sorted afterwards, those with a face that is said to be made neutral by a partly filled plane, or with a warning of a field, did no better than predicting no change, and those with a gap of over 6 eV were about 1.2 eV off. The work and the dipole are unchecked. About a fifth of the library was added after this comparison: most of its magnets, ordered alloys and semimetals, every crystal of over 24 atoms, and those with Pr, Nd or a noble gas.", "properties": {"valence offset": {"bar": "missed, with a mean error in a change of 0.92 eV, against a bar of 0.35 and 1.76 for predicting no change", "least_change_taken_as_resolved": "0.95 eV"}, "conduction offset": {"bar": "missed, with a mean error in a change of 0.70 eV, against a bar of 0.35 and 1.42 for predicting no change", "least_change_taken_as_resolved": "0.95 eV"}}}, "known_limit": "Our DFT code often warns that a k-mesh, which is shifted off Γ, lacks the crystal's symmetry. For 107 bulk crystals with that warning, the HSE06 gaps were within 0.1 eV of VASP's. Its effect on the slabs is untested.", "warnings": ["Nothing tests how far the two crystals would react in time, or whether this interface could be grown. Other faces, endings or oxygen contents can give very different values."], "caution": "Some of these results are doubtful; see the notes after them.", "substrate": {"formula": "Bi2GeO5", "space_group": "Cmc2_1", "lattice_lengths_A": [15.671, 5.484, 5.356], "face": "(100)", "cells_in_the_ending": 1, "outer_planes_before_relaxing": "O₂, Bi₂ at 1.3 Å, O₂ at 2.4 Å (the cut goes through a plane of O₄, and leaves it partly filled, with O₂)", "on_the_relaxed_bare_face": "each element's outermost atom lies at a depth of 0.0 Å for O, 0.9 Å for Bi and 3.5 Å for Ge", "hse06_gap_eV": 3.43, "r2scan_rvv10_gap_without_spin_orbit_coupling_eV": 2.92, "spin_orbit_coupling_included": true, "bare_ionisation_energy_eV": 8.16, "bare_electron_affinity_eV": 4.72}, "film": {"formula": "AlAs", "space_group": "F-43m", "lattice_lengths_A": [5.667, 5.667, 5.667], "face": "(110)", "cells_in_the_ending": 1, "outer_planes_before_relaxing": "AlAs, AlAs at 2.0 Å", "on_the_relaxed_bare_face": "each element's outermost atom lies at a depth of 0.0 Å for As and 0.7 Å for Al", "note": "The lattice lengths are the unstrained crystal's, and the bare levels the strained film's.", "hse06_gap_eV": 1.98, "r2scan_rvv10_gap_without_spin_orbit_coupling_eV": 1.76, "spin_orbit_coupling_included": true, "bare_ionisation_energy_eV": 5.69, "bare_electron_affinity_eV": 3.71}, "fit": "4 cells of AlAs(110) on 3 of Bi₂GeO₅(100), with [001] along [010], in 88.1 Å² and 216 atoms; the film is strained by +0.2% and −3.2% in the plane and +1.3% along its normal", "values": {"valence_offset_eV": 2.56, "conduction_offset_eV": 1.11, "work_of_separation_J_per_m2": 1.77, "shortest_distance_across_A": 1.77, "interface_dipole_eV": 0.1, "alignment": "staggered (type II), with the lower conduction edge in Bi₂GeO₅ and the higher valence edge in AlAs"}, "standard_errors": {}, "definitions": {"valence_offset_eV": "The film's valence edge less the substrate's.", "conduction_offset_eV": "The film's conduction edge less the substrate's.", "work_of_separation_J_per_m2": "The energy to part the interface into two relaxed slabs, with the film still strained.", "shortest_distance_across_A": "The shortest distance between an atom of the substrate and one of the film.", "interface_dipole_eV": "How far joining raises the film's levels against the substrate's, from where a common vacuum level puts them."}, "search": ["the learned potential PET-MAD, with D3's dispersion, relaxed 32 placings, and has a work of separation of 1.75 J/m² for this one", "Bi₂GeO₅ ends, before relaxing and in one cell of its face, in O₂, Bi₂ at 1.3 Å, O₂ at 2.4 Å (the cut goes through a plane of O₄, and leaves it partly filled, with O₂)", "AlAs ends, before relaxing and in one cell of its face, in AlAs, AlAs at 2.0 Å"], "other_endings": [], "bonding": "shortest distance across 1.77 Å (Al–O, the film's atom first); contacts within 1.17 times their covalent radii and 0.7 Å of both atoms' shortest: Al–O 6.8 per nm² at 1.77–1.88 Å, As–Bi 4.5 per nm² at 2.77–3.02 Å", "structure": {"cell_A": [[0.0, 5.484, 0.0], [-16.068, 0.0, 0.0], [0.0, 0.0, 56.0]], "symbols": "O O Bi Bi O O Ge Ge O O O O Bi Bi O O O O Bi Bi O O Ge Ge O O O O Bi Bi O O O O Bi Bi O O Ge Ge O O O O Bi Bi O O O O Bi Bi O O Ge Ge O O O O Bi Bi O O O O Bi Bi O O Ge Ge O O O O Bi Bi O O O O Bi Bi O O Ge Ge O O O O Bi Bi O O O O Bi Bi O O Ge Ge O O O O Bi Bi O O O O Bi Bi O O Ge Ge O O O O Bi Bi O O O O Bi Bi O O Ge Ge O O O O Bi Bi O O Al As Al As Al As Al As Al As Al As Al As Al As Al As Al As Al As Al As Al As Al As Al As Al As Al As Al As Al As Al As Al As Al As Al As Al As Al As Al As Al As Al As Al As Al As Al As Al As Al As Al As Al As Al As", "substrate_atoms": 144, "positions_from_the_learned_potential_A": [[-8.9, 4.87, 7.53], [-6.22, 0.64, 7.54], [-10.74, 4.47, 8.42], [-8.06, 1.03, 8.43], [-7.3, 5.01, 9.91], [-9.98, 0.48, 9.91], [-10.49, 1.7, 11.03], [-7.81, 3.8, 11.03], [-6.77, 2.35, 10.75], [-9.44, 3.14, 10.74], [-10.35, 1.16, 12.68], [-7.67, 4.34, 12.68], [-8.02, 1.23, 13.68], [-10.7, 4.26, 13.68], [-6.57, 0.05, 14.95], [-9.25, 5.43, 14.95], [-9.25, 2.69, 14.98], [-6.57, 2.79, 14.98], [-10.7, 1.52, 16.25], [-8.02, 3.97, 16.25], [-7.58, 1.81, 17.36], [-10.26, 3.68, 17.36], [-10.55, 4.46, 18.88], [-7.87, 1.03, 18.88], [-6.9, 4.99, 18.88], [-9.58, 0.49, 18.88], [-10.26, 3.68, 20.4], [-7.58, 1.81, 20.4], [-8.02, 3.97, 21.51], [-10.7, 1.52, 21.51], [-6.57, 2.79, 22.78], [-9.25, 2.69, 22.78], [-9.25, 5.43, 22.81], [-6.57, 0.05, 22.81], [-10.7, 4.26, 24.08], [-8.02, 1.23, 24.08], [-7.58, 4.53, 25.19], [-10.3, 1.01, 25.21], [-10.52, 1.81, 26.71], [-7.75, 3.77, 26.74], [-6.87, 2.22, 26.66], [-9.49, 3.28, 26.81], [-10.16, 0.95, 28.19], [-7.34, 4.6, 28.18], [-8.05, 1.2, 29.93], [-10.78, 4.52, 28.86], [-6.55, 5.33, 30.71], [-9.38, 5.21, 30.57], [-3.55, 4.87, 7.53], [-0.87, 0.64, 7.54], [-5.39, 4.47, 8.42], [-2.71, 1.03, 8.43], [-1.94, 5.01, 9.91], [-4.62, 0.48, 9.91], [-5.13, 1.7, 11.03], [-2.45, 3.8, 11.03], [-1.41, 2.35, 10.75], [-4.09, 3.14, 10.74], [-4.99, 1.16, 12.68], [-2.32, 4.34, 12.68], [-2.66, 1.23, 13.68], [-5.34, 4.26, 13.68], [-1.22, 0.05, 14.95], [-3.9, 5.43, 14.95], [-3.9, 2.69, 14.98], [-1.22, 2.79, 14.98], [-5.34, 1.52, 16.25], [-2.66, 3.97, 16.25], [-2.23, 1.81, 17.36], [-4.9, 3.68, 17.36], [-5.19, 4.46, 18.88], [-2.51, 1.03, 18.88], [-1.55, 4.99, 18.88], [-4.22, 0.49, 18.88], [-4.9, 3.68, 20.4], [-2.23, 1.81, 20.4], [-2.66, 3.97, 21.51], [-5.34, 1.52, 21.51], [-1.22, 2.79, 22.78], [-3.9, 2.69, 22.78], [-3.9, 5.43, 22.81], [-1.22, 0.05, 22.81], [-5.34, 4.26, 24.08], [-2.66, 1.23, 24.08], [-2.23, 4.52, 25.15], [-4.77, 0.85, 25.38], [-5.16, 1.75, 26.79], [-2.52, 3.82, 26.71], [-1.53, 2.33, 26.78], [-4.23, 3.28, 26.78], [-4.94, 1.13, 28.41], [-2.28, 4.74, 28.15], [-2.73, 1.7, 30.06], [-5.16, 4.62, 29.2], [-1.37, 0.09, 30.75], [-3.81, 5.47, 30.74], [-14.26, 4.87, 7.53], [-11.58, 0.64, 7.54], [-0.03, 4.47, 8.42], [-13.42, 1.03, 8.43], [-12.66, 5.01, 9.91], [-15.34, 0.48, 9.91], [-15.84, 1.7, 11.03], [-13.16, 3.8, 11.03], [-12.12, 2.35, 10.75], [-14.8, 3.14, 10.74], [-15.71, 1.16, 12.68], [-13.03, 4.34, 12.68], [-13.37, 1.23, 13.68], [-16.05, 4.26, 13.68], [-11.93, 0.05, 14.95], [-14.61, 5.43, 14.95], [-14.61, 2.69, 14.98], [-11.93, 2.79, 14.98], [-16.05, 1.52, 16.25], [-13.37, 3.97, 16.25], [-12.94, 1.81, 17.36], [-15.62, 3.68, 17.36], [-15.9, 4.46, 18.88], [-13.22, 1.03, 18.88], [-12.26, 4.99, 18.88], [-14.94, 0.49, 18.88], [-15.62, 3.68, 20.4], [-12.94, 1.81, 20.4], [-13.37, 3.97, 21.51], [-16.05, 1.52, 21.51], [-11.93, 2.79, 22.78], [-14.61, 2.69, 22.78], [-14.61, 5.43, 22.81], [-11.93, 0.05, 22.81], [-16.05, 4.26, 24.08], [-13.37, 1.23, 24.08], [-13.03, 4.42, 25.08], [-15.55, 0.96, 25.35], [-15.91, 1.79, 26.82], [-13.23, 3.82, 26.68], [-12.19, 2.37, 26.89], [-14.91, 3.29, 26.94], [-15.71, 1.04, 28.38], [-12.78, 4.89, 27.97], [-13.32, 1.28, 29.97], [-0.24, 4.63, 29.23], [-11.81, 5.38, 30.57], [-14.65, 5.3, 30.69], [-10.62, 3.85, 47.78], [-12.63, 2.71, 48.47], [-12.63, 1.56, 46.3], [-10.62, 0.17, 46.17], [-10.62, 4.27, 44.15], [-12.63, 2.88, 44.2], [-12.63, 1.54, 42.15], [-10.62, 0.16, 42.15], [-10.62, 4.28, 40.12], [-12.63, 2.9, 40.12], [-12.63, 1.54, 38.09], [-10.62, 0.16, 38.09], [-10.62, 4.26, 36.05], [-12.64, 2.91, 36.08], [-12.64, 1.52, 34.07], [-10.62, 0.16, 34.04], [-10.61, 4.66, 31.81], [-12.61, 2.9, 32.1], [-14.64, 3.85, 47.78], [-0.58, 2.71, 48.47], [-0.58, 1.56, 46.3], [-14.64, 0.17, 46.17], [-14.64, 4.27, 44.15], [-0.58, 2.88, 44.2], [-0.58, 1.54, 42.15], [-14.64, 0.16, 42.15], [-14.64, 4.28, 40.12], [-0.58, 2.9, 40.12], [-0.58, 1.54, 38.09], [-14.64, 0.16, 38.09], [-14.66, 4.29, 36.07], [-0.58, 2.91, 36.06], [-0.61, 1.61, 33.98], [-14.68, 0.19, 34.08], [-14.66, 4.26, 32.12], [-0.68, 2.95, 31.95], [-2.59, 3.85, 47.78], [-4.6, 2.71, 48.47], [-4.59, 1.56, 46.3], [-2.59, 0.17, 46.17], [-2.59, 4.27, 44.15], [-4.59, 2.88, 44.2], [-4.59, 1.54, 42.15], [-2.59, 0.16, 42.15], [-2.59, 4.28, 40.12], [-4.59, 2.9, 40.12], [-4.59, 1.54, 38.09], [-2.59, 0.16, 38.09], [-2.58, 4.3, 36.04], [-4.59, 2.9, 36.06], [-4.58, 1.56, 34.0], [-2.58, 0.22, 34.05], [-2.58, 4.64, 31.85], [-4.48, 2.94, 32.0], [-6.61, 3.85, 47.78], [-8.62, 2.71, 48.47], [-8.61, 1.56, 46.3], [-6.6, 0.17, 46.17], [-6.6, 4.27, 44.15], [-8.61, 2.88, 44.2], [-8.61, 1.54, 42.15], [-6.6, 0.16, 42.15], [-6.6, 4.28, 40.12], [-8.61, 2.9, 40.12], [-8.61, 1.54, 38.09], [-6.6, 0.16, 38.09], [-6.59, 4.27, 36.08], [-8.6, 2.9, 36.07], [-8.59, 1.49, 34.07], [-6.57, 0.14, 34.08], [-6.62, 4.21, 32.1], [-8.66, 2.84, 32.09]], "relaxed_positions_A": [[-8.9, 4.87, 7.53], [-6.22, 0.64, 7.54], [-10.74, 4.47, 8.42], [-8.06, 1.03, 8.43], [-7.3, 5.01, 9.91], [-9.98, 0.48, 9.91], [-10.49, 1.7, 11.03], [-7.81, 3.8, 11.03], [-6.77, 2.35, 10.75], [-9.44, 3.14, 10.74], [-10.35, 1.16, 12.68], [-7.67, 4.34, 12.68], [-8.02, 1.23, 13.68], [-10.7, 4.26, 13.68], [-6.57, 0.05, 14.95], [-9.25, 5.43, 14.95], [-9.25, 2.69, 14.98], [-6.57, 2.79, 14.98], [-10.7, 1.52, 16.25], [-8.02, 3.97, 16.25], [-7.58, 1.81, 17.36], [-10.26, 3.68, 17.36], [-10.55, 4.46, 18.88], [-7.87, 1.03, 18.88], [-6.9, 4.99, 18.88], [-9.58, 0.49, 18.88], [-10.26, 3.68, 20.4], [-7.58, 1.81, 20.4], [-8.02, 3.97, 21.51], [-10.7, 1.52, 21.51], [-6.57, 2.79, 22.78], [-9.25, 2.69, 22.78], [-9.25, 5.43, 22.81], [-6.57, 0.05, 22.81], [-10.7, 4.26, 24.08], [-8.02, 1.23, 24.08], [-7.58, 4.55, 25.17], [-10.31, 0.97, 25.18], [-10.54, 1.79, 26.67], [-7.77, 3.76, 26.71], [-6.89, 2.21, 26.57], [-9.53, 3.27, 26.71], [-10.19, 0.98, 28.17], [-7.4, 4.54, 28.19], [-8.03, 1.26, 29.92], [-10.73, 4.54, 28.85], [-6.54, 5.37, 30.7], [-9.37, 5.27, 30.55], [-3.55, 4.87, 7.53], [-0.87, 0.64, 7.54], [-5.39, 4.47, 8.42], [-2.71, 1.03, 8.43], [-1.94, 5.01, 9.91], [-4.62, 0.48, 9.91], [-5.13, 1.7, 11.03], [-2.45, 3.8, 11.03], [-1.41, 2.35, 10.75], [-4.09, 3.14, 10.74], [-4.99, 1.16, 12.68], [-2.32, 4.34, 12.68], [-2.66, 1.23, 13.68], [-5.34, 4.26, 13.68], [-1.22, 0.05, 14.95], [-3.9, 5.43, 14.95], [-3.9, 2.69, 14.98], [-1.22, 2.79, 14.98], [-5.34, 1.52, 16.25], [-2.66, 3.97, 16.25], [-2.23, 1.81, 17.36], [-4.9, 3.68, 17.36], [-5.19, 4.46, 18.88], [-2.51, 1.03, 18.88], [-1.55, 4.99, 18.88], [-4.22, 0.49, 18.88], [-4.9, 3.68, 20.4], [-2.23, 1.81, 20.4], [-2.66, 3.97, 21.51], [-5.34, 1.52, 21.51], [-1.22, 2.79, 22.78], [-3.9, 2.69, 22.78], [-3.9, 5.43, 22.81], [-1.22, 0.05, 22.81], [-5.34, 4.26, 24.08], [-2.66, 1.23, 24.08], [-2.23, 4.53, 25.15], [-4.8, 0.84, 25.32], [-5.19, 1.74, 26.74], [-2.53, 3.79, 26.69], [-1.54, 2.31, 26.7], [-4.25, 3.26, 26.7], [-4.98, 1.12, 28.36], [-2.32, 4.67, 28.17], [-2.71, 1.75, 30.04], [-5.15, 4.63, 29.21], [-1.37, 0.13, 30.71], [-3.8, 5.5, 30.69], [-14.26, 4.87, 7.53], [-11.58, 0.64, 7.54], [-0.03, 4.47, 8.42], [-13.42, 1.03, 8.43], [-12.66, 5.01, 9.91], [-15.34, 0.48, 9.91], [-15.84, 1.7, 11.03], [-13.16, 3.8, 11.03], [-12.12, 2.35, 10.75], [-14.8, 3.14, 10.74], [-15.71, 1.16, 12.68], [-13.03, 4.34, 12.68], [-13.37, 1.23, 13.68], [-16.05, 4.26, 13.68], [-11.93, 0.05, 14.95], [-14.61, 5.43, 14.95], [-14.61, 2.69, 14.98], [-11.93, 2.79, 14.98], [-16.05, 1.52, 16.25], [-13.37, 3.97, 16.25], [-12.94, 1.81, 17.36], [-15.62, 3.68, 17.36], [-15.9, 4.46, 18.88], [-13.22, 1.03, 18.88], [-12.26, 4.99, 18.88], [-14.94, 0.49, 18.88], [-15.62, 3.68, 20.4], [-12.94, 1.81, 20.4], [-13.37, 3.97, 21.51], [-16.05, 1.52, 21.51], [-11.93, 2.79, 22.78], [-14.61, 2.69, 22.78], [-14.61, 5.43, 22.81], [-11.93, 0.05, 22.81], [-16.05, 4.26, 24.08], [-13.37, 1.23, 24.08], [-13.04, 4.43, 25.07], [-15.56, 0.96, 25.31], [-15.91, 1.78, 26.79], [-13.24, 3.81, 26.66], [-12.22, 2.34, 26.8], [-14.93, 3.29, 26.88], [-15.72, 1.04, 28.35], [-12.76, 4.85, 27.96], [-13.31, 1.29, 29.96], [-0.24, 4.64, 29.24], [-11.8, 5.38, 30.54], [-14.64, 5.31, 30.67], [-10.63, 3.88, 47.8], [-12.63, 2.73, 48.49], [-12.63, 1.58, 46.32], [-10.62, 0.19, 46.19], [-10.62, 4.29, 44.17], [-12.63, 2.9, 44.22], [-12.63, 1.57, 42.17], [-10.62, 0.19, 42.17], [-10.62, 4.31, 40.14], [-12.63, 2.93, 40.14], [-12.63, 1.57, 38.11], [-10.62, 0.19, 38.11], [-10.62, 4.28, 36.08], [-12.64, 2.93, 36.09], [-12.64, 1.55, 34.08], [-10.63, 0.16, 34.04], [-10.59, 4.71, 31.8], [-12.6, 2.91, 32.08], [-14.64, 3.88, 47.8], [-0.58, 2.73, 48.49], [-0.58, 1.58, 46.32], [-14.64, 0.19, 46.19], [-14.64, 4.29, 44.17], [-0.58, 2.9, 44.22], [-0.58, 1.57, 42.17], [-14.64, 0.19, 42.17], [-14.64, 4.31, 40.14], [-0.58, 2.93, 40.14], [-0.58, 1.57, 38.11], [-14.64, 0.19, 38.11], [-14.66, 4.32, 36.09], [-0.59, 2.94, 36.07], [-0.62, 1.63, 34.0], [-14.68, 0.21, 34.08], [-14.65, 4.28, 32.11], [-0.72, 2.98, 31.95], [-2.59, 3.88, 47.8], [-4.6, 2.73, 48.49], [-4.6, 1.58, 46.32], [-2.59, 0.19, 46.19], [-2.59, 4.29, 44.17], [-4.6, 2.9, 44.22], [-4.6, 1.57, 42.17], [-2.59, 0.19, 42.17], [-2.59, 4.31, 40.14], [-4.6, 2.93, 40.14], [-4.6, 1.57, 38.11], [-2.59, 0.19, 38.11], [-2.59, 4.33, 36.05], [-4.59, 2.93, 36.07], [-4.57, 1.59, 34.02], [-2.58, 0.23, 34.04], [-2.58, 4.69, 31.82], [-4.46, 2.97, 31.99], [-6.61, 3.88, 47.8], [-8.62, 2.73, 48.49], [-8.61, 1.58, 46.32], [-6.61, 0.19, 46.19], [-6.61, 4.29, 44.17], [-8.61, 2.9, 44.22], [-8.61, 1.57, 42.17], [-6.61, 0.19, 42.17], [-6.61, 4.31, 40.14], [-8.61, 2.93, 40.14], [-8.61, 1.57, 38.11], [-6.61, 0.19, 38.11], [-6.59, 4.3, 36.1], [-8.6, 2.92, 36.08], [-8.6, 1.52, 34.08], [-6.57, 0.17, 34.08], [-6.61, 4.26, 32.1], [-8.65, 2.88, 32.08]], "largest_force_eV_per_A": 0.05}, "notes_on_the_results": {"warnings": ["Bi₂GeO₅'s bare levels, and so the dipole, are those of its partly filled plane, and may be far from a real surface's. So may the line-up, where the crystals hardly bond.", "The comparison with measurements had no search of the whole zone, and took every spin–orbit shift from r²SCAN, so it doesn't test how the edges of Bi₂GeO₅ are found here."]}, "run_times": ["structure search with the learned potential PET-MAD and D3 (216 atoms): 460 s on 16 vCPUs (Intel Xeon).", "r²SCAN+rVV10 potentials and edges of a bulk crystal in our DFT code, 2 runs (2 to 16 atoms): 4 to 19 s each on 16 vCPUs (AMD EPYC).", "HSE06 band edges of a bulk crystal in our DFT code, 2 runs (2 to 16 atoms): 6 to 34 s each on 16 vCPUs (AMD EPYC, Intel Xeon).", "r²SCAN+rVV10 relaxation of a slab in our DFT code, 3 runs (72 to 216 atoms): 120 to 2,082 s each on 16 vCPUs (AMD EPYC, Intel Xeon).", "r²SCAN+rVV10 single point of a slab in our DFT code, 3 runs (72 to 216 atoms): 47 to 375 s each on 16 vCPUs (AMD EPYC).", "HSE06 band edges of Bi₂GeO₅, at listed points and over the zone, in our DFT code (16 atoms): 24 s on 16 vCPUs (Intel Xeon).", "HSE06 band edges of Bi₂GeO₅ over the zone, without and with spin–orbit coupling, each started from r²SCAN, in our DFT code (16 atoms): 368 s on 16 vCPUs (Intel Xeon).", "HSE06 band edges of AlAs, at listed points and over the zone, in our DFT code (2 atoms): 8 s on 16 vCPUs (AMD EPYC)."]}